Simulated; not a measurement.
{"material": "Pna2₁ BeSiN₂(010) on F-43m BeSe(110)", "family": "junctions of semiconductors and insulators", "design": {"substrate": "BeSe", "film": "BeSiN2", "fit": 1}, "method": "One abrupt interface between two stoichiometric slabs in vacuum, at 0 K, with the film strained to the substrate. Indices are on the axes of each space group's standard setting. Each crystal was relaxed beforehand in r²SCAN+rVV10 in VASP. The learned potential PET-MAD ranked its faces and endings, and with D3 chose the arrangement, and but for magnetic metals and some other magnets set the film's thinning and inner displacements and each slab's far face, which DFT holds as they are. r²SCAN+rVV10 in our DFT code (PAW, 480 eV, dipole correction) relaxed up to 6 Å on each side of the interface, and the same atoms of each slab alone, for up to three pairs of endings. The values are those of the pair with the highest work of separation less the cost of its two cuts, which is the potential's less what the bare slabs gain in DFT. Band edges are those of the unstrained bulk crystals in HSE06, plus any spin–orbit shift from r²SCAN in VASP, lined up by the atoms' potentials in each slab's middle, and followed to the interface along any field there.", "check_against_measurements": {"summary": "The valence offsets were compared with published measurements on 103 pairs, whatever face was measured, and the conduction offsets on 40, many of them derived from measured gaps. They were 0.91 and 0.93 eV off (root mean square). Half of the valence offsets were within 0.38 eV, but 19 missed by over 1 eV, and the worst by 3.9 eV. Sorted afterwards, those with a face that is said to be made neutral by a partly filled plane, or with a warning of a field, did no better than predicting no change, and those with a gap of over 6 eV were about 1.2 eV off. The work and the dipole are unchecked. About a fifth of the library was added after this comparison: most of its magnets, ordered alloys and semimetals, every crystal of over 24 atoms, and those with Pr, Nd or a noble gas.", "properties": {"valence offset": {"bar": "missed, with a mean error in a change of 0.92 eV, against a bar of 0.35 and 1.76 for predicting no change", "least_change_taken_as_resolved": "0.95 eV"}, "conduction offset": {"bar": "missed, with a mean error in a change of 0.70 eV, against a bar of 0.35 and 1.42 for predicting no change", "least_change_taken_as_resolved": "0.95 eV"}}}, "known_limit": "Our DFT code often warns that a k-mesh, which is shifted off Γ, lacks the crystal's symmetry. For 107 bulk crystals with that warning, the HSE06 gaps were within 0.1 eV of VASP's. Its effect on the slabs is untested.", "warnings": ["Nothing tests how far the two crystals would react in time, or whether this interface could be grown. Other faces, endings or oxygen contents can give very different values."], "substrate": {"formula": "BeSe", "space_group": "F-43m", "lattice_lengths_A": [5.156, 5.156, 5.156], "face": "(110)", "cells_in_the_ending": 1, "outer_planes_before_relaxing": "BeSe, BeSe at 1.8 Å", "on_the_relaxed_bare_face": "each element's outermost atom lies at a depth of 0.0 Å for Se and 0.5 Å for Be", "hse06_gap_eV": 3.34, "r2scan_rvv10_gap_without_spin_orbit_coupling_eV": 3.06, "spin_orbit_coupling_included": true, "bare_ionisation_energy_eV": 6.39, "bare_electron_affinity_eV": 3.05}, "film": {"formula": "BeSiN2", "space_group": "Pna2_1", "lattice_lengths_A": [4.969, 5.739, 4.672], "face": "(010)", "cells_in_the_ending": 1, "outer_planes_before_relaxing": "BeSiN₂, BeSiN₂ at 1.5 Å, BeSiN₂ at 2.9 Å", "on_the_relaxed_bare_face": "each element's outermost atom lies at a depth of 0.0 Å for N, 0.2 Å for Be and 0.2 Å for Si", "note": "The lattice lengths are the unstrained crystal's, and the bare levels the strained film's.", "hse06_gap_eV": 6.5, "r2scan_rvv10_gap_without_spin_orbit_coupling_eV": 5.76, "spin_orbit_coupling_included": false, "bare_ionisation_energy_eV": 7.91, "bare_electron_affinity_eV": 1.4}, "fit": "3 cells of BeSiN₂(010) on 4 of BeSe(110), with [100] along [001], in 75.2 Å² and 224 atoms; the film is strained by +4.0% and +3.7% in the plane and −1.2% along its normal", "values": {"valence_offset_eV": -1.82, "conduction_offset_eV": 1.35, "work_of_separation_J_per_m2": 0.99, "shortest_distance_across_A": 1.62, "interface_dipole_eV": -0.3, "alignment": "straddling (type I), with the lower conduction edge in BeSe and the higher valence edge in BeSe"}, "standard_errors": {}, "definitions": {"valence_offset_eV": "The film's valence edge less the substrate's.", "conduction_offset_eV": "The film's conduction edge less the substrate's.", "work_of_separation_J_per_m2": "The energy to part the interface into two relaxed slabs, with the film still strained.", "shortest_distance_across_A": "The shortest distance between an atom of the substrate and one of the film.", "interface_dipole_eV": "How far joining raises the film's levels against the substrate's, from where a common vacuum level puts them."}, "search": ["the learned potential PET-MAD, with D3's dispersion, relaxed 32 placings of 2 pairs of endings, and has a work of separation of 0.99 J/m² for this one", "BeSe ends, before relaxing and in one cell of its face, in BeSe, BeSe at 1.8 Å", "BeSiN₂ ends, before relaxing and in one cell of its face, in BeSiN₂, BeSiN₂ at 1.5 Å, BeSiN₂ at 2.9 Å"], "other_endings": ["in the same DFT with BeSiN₂ ending in another arrangement of the same planes, which ranks 0.15 J/m² behind: valence offset −1.76 eV, conduction offset +1.40 eV, dipole −0.30 eV and work of separation 0.87 J/m², with a bare ionisation energy of 7.85 eV for BeSiN₂ and N–Be nearest across (its joined cell's furthest atom, of Be, moved 0.90 Å)"], "bonding": "shortest distance across 1.62 Å (N–Be, the film's atom first); contacts within 1.17 times their covalent radii and 0.7 Å of both atoms' shortest: N–Be 4.0 per nm² at 1.62–1.74 Å, Si–Se 2.7 per nm² at 2.41 Å", "structure": {"cell_A": [[0.0, 5.156, 0.0], [-14.582, 0.0, 0.0], [0.0, 0.0, 48.0]], "symbols": "Be Se Be Se Be Se Be Se Be Se Be Se Be Se Be Se Be Se Be Se Be Se Be Se Be Se Be Se Be Se Be Se Be Se Be Se Be Se Be Se Be Se Be Se Be Se Be Se Be Se Be Se Be Se Be Se Be Se Be Se Be Se Be Se Be Se Be Se Be Se Be Se Be Se Be Se Be Se Be Se N Be Si N N Si Be N N Be Si N N Si Be N N Be Si N N Si Be N N Be Si N N Si Be N N Be Si N N Si Be N N Be Si N N Si Be N N Be Si N N Si Be N N Be Si N N Si Be N N Be Si N N Si Be N N Be Si N N Si Be N N Be Si N N Si Be N N Be Si N N Si Be N N Be Si N N Si Be N N Be Si N N Si Be N N Be Si N N Si Be N N Be Si N N Si Be N N Be Si N N Si Be N N Be Si N N Si Be N", "substrate_atoms": 80, "positions_from_the_learned_potential_A": [[-9.11, 2.21, 7.68], [-10.93, 1.21, 7.13], [-10.93, 0.01, 9.01], [-9.11, 3.87, 9.07], [-9.11, 2.57, 10.9], [-10.94, 1.28, 10.88], [-10.94, 0.0, 12.7], [-9.11, 3.87, 12.7], [-9.11, 2.58, 14.52], [-10.94, 1.29, 14.52], [-10.94, 0.0, 16.34], [-9.11, 3.87, 16.34], [-9.11, 2.58, 18.16], [-10.94, 1.29, 18.16], [-10.93, 5.1, 19.9], [-9.1, 3.88, 19.93], [-9.06, 2.52, 21.65], [-10.89, 1.17, 21.77], [-10.78, 4.6, 23.1], [-8.94, 3.65, 23.5], [-5.47, 2.21, 7.68], [-7.29, 1.21, 7.13], [-7.29, 0.01, 9.01], [-5.47, 3.87, 9.07], [-5.47, 2.57, 10.9], [-7.29, 1.28, 10.88], [-7.29, 0.0, 12.7], [-5.47, 3.87, 12.7], [-5.47, 2.58, 14.52], [-7.29, 1.29, 14.52], [-7.29, 0.0, 16.34], [-5.47, 3.87, 16.34], [-5.47, 2.58, 18.16], [-7.29, 1.29, 18.16], [-7.26, 0.04, 20.0], [-5.47, 3.9, 19.96], [-5.5, 2.79, 21.89], [-7.29, 1.36, 21.81], [-7.58, 0.18, 23.77], [-5.58, 4.34, 23.53], [-1.82, 2.21, 7.68], [-3.64, 1.21, 7.13], [-3.64, 0.01, 9.01], [-1.82, 3.87, 9.07], [-1.82, 2.57, 10.9], [-3.64, 1.28, 10.88], [-3.65, 0.0, 12.7], [-1.82, 3.87, 12.7], [-1.82, 2.58, 14.52], [-3.65, 1.29, 14.52], [-3.65, 0.0, 16.34], [-1.82, 3.87, 16.34], [-1.82, 2.58, 18.16], [-3.65, 1.29, 18.16], [-3.67, 0.06, 20.03], [-1.82, 3.89, 19.99], [-1.9, 2.64, 21.83], [-3.69, 1.42, 21.81], [-3.66, 0.25, 23.74], [-2.11, 3.9, 23.58], [-12.76, 2.21, 7.68], [-14.58, 1.21, 7.13], [-14.58, 0.01, 9.01], [-12.76, 3.87, 9.07], [-12.76, 2.57, 10.9], [-14.58, 1.28, 10.88], [-14.58, 0.0, 12.7], [-12.76, 3.87, 12.7], [-12.76, 2.58, 14.52], [-14.58, 1.29, 14.52], [-14.58, 0.0, 16.34], [-12.76, 3.87, 16.34], [-12.76, 2.58, 18.16], [-14.58, 1.29, 18.16], [-0.01, 5.14, 20.01], [-12.76, 3.83, 19.96], [-12.79, 2.39, 21.63], [-0.01, 1.21, 21.92], [-13.68, 0.31, 23.78], [-12.68, 3.62, 23.44], [-13.25, 3.35, 40.87], [-9.98, 3.47, 40.69], [-12.45, 4.75, 40.63], [-10.8, 4.94, 40.81], [-13.19, 0.74, 39.57], [-10.11, 0.74, 39.54], [-12.58, 2.42, 39.6], [-10.68, 2.41, 39.5], [-10.66, 5.0, 38.09], [-12.54, 5.04, 38.03], [-10.1, 3.31, 38.08], [-13.18, 3.29, 38.06], [-10.74, 2.47, 36.69], [-12.53, 2.45, 36.67], [-10.12, 0.72, 36.67], [-13.1, 0.77, 36.65], [-13.1, 3.35, 35.27], [-10.12, 3.3, 35.25], [-12.53, 5.03, 35.25], [-10.74, 5.05, 35.23], [-13.17, 0.71, 33.85], [-10.1, 0.74, 33.83], [-12.55, 2.46, 33.84], [-10.67, 2.41, 33.82], [-10.67, 4.99, 32.44], [-12.55, 5.04, 32.42], [-10.1, 3.31, 32.42], [-13.17, 3.29, 32.4], [-10.74, 2.47, 31.02], [-12.53, 2.45, 31.0], [-10.12, 0.72, 31.0], [-13.1, 0.77, 30.98], [-13.1, 3.35, 29.61], [-10.11, 3.29, 29.61], [-12.53, 5.02, 29.59], [-10.74, 5.04, 29.57], [-13.17, 0.7, 28.17], [-10.1, 0.73, 28.2], [-12.54, 2.46, 28.21], [-10.67, 2.4, 28.21], [-10.68, 4.95, 26.75], [-12.57, 4.99, 26.7], [-10.13, 3.28, 26.78], [-13.17, 3.31, 26.71], [-10.8, 2.26, 25.55], [-12.48, 2.32, 25.45], [-9.95, 0.85, 25.62], [-13.28, 0.81, 25.25], [-3.52, 3.35, 40.87], [-0.26, 3.47, 40.69], [-2.73, 4.75, 40.63], [-1.08, 4.94, 40.81], [-3.47, 0.74, 39.57], [-0.39, 0.74, 39.54], [-2.85, 2.42, 39.6], [-0.96, 2.41, 39.5], [-0.94, 5.0, 38.09], [-2.82, 5.04, 38.03], [-0.38, 3.31, 38.08], [-3.46, 3.29, 38.06], [-1.02, 2.47, 36.69], [-2.8, 2.45, 36.67], [-0.4, 0.72, 36.67], [-3.38, 0.77, 36.65], [-3.38, 3.35, 35.27], [-0.4, 3.3, 35.25], [-2.81, 5.03, 35.25], [-1.02, 5.05, 35.23], [-3.45, 0.71, 33.85], [-0.38, 0.74, 33.83], [-2.83, 2.46, 33.84], [-0.95, 2.41, 33.82], [-0.95, 4.99, 32.44], [-2.83, 5.04, 32.42], [-0.38, 3.31, 32.42], [-3.45, 3.29, 32.4], [-1.02, 2.47, 31.02], [-2.8, 2.45, 31.0], [-0.4, 0.72, 31.0], [-3.38, 0.77, 30.98], [-3.38, 3.35, 29.6], [-0.4, 3.29, 29.62], [-2.81, 5.03, 29.58], [-1.02, 5.04, 29.59], [-3.45, 0.73, 28.17], [-0.39, 0.73, 28.22], [-2.83, 2.48, 28.17], [-0.93, 2.42, 28.24], [-0.96, 4.95, 26.81], [-2.87, 5.07, 26.66], [-0.38, 3.29, 26.81], [-3.46, 3.36, 26.65], [-1.01, 2.28, 25.61], [-2.69, 2.44, 25.36], [-0.32, 0.87, 25.72], [-3.51, 0.92, 25.26], [-8.39, 3.35, 40.87], [-5.12, 3.47, 40.69], [-7.59, 4.75, 40.63], [-5.94, 4.94, 40.81], [-8.33, 0.74, 39.57], [-5.25, 0.74, 39.54], [-7.72, 2.42, 39.6], [-5.82, 2.41, 39.5], [-5.8, 5.0, 38.09], [-7.68, 5.04, 38.03], [-5.24, 3.31, 38.08], [-8.32, 3.29, 38.06], [-5.88, 2.47, 36.69], [-7.67, 2.45, 36.67], [-5.26, 0.72, 36.67], [-8.24, 0.77, 36.65], [-8.24, 3.35, 35.27], [-5.26, 3.3, 35.25], [-7.67, 5.03, 35.25], [-5.88, 5.05, 35.23], [-8.31, 0.71, 33.85], [-5.24, 0.74, 33.83], [-7.69, 2.46, 33.84], [-5.81, 2.41, 33.82], [-5.81, 4.99, 32.44], [-7.69, 5.04, 32.42], [-5.24, 3.31, 32.42], [-8.31, 3.29, 32.4], [-5.88, 2.47, 31.02], [-7.67, 2.45, 31.0], [-5.26, 0.72, 31.0], [-8.24, 0.77, 30.98], [-8.24, 3.35, 29.6], [-5.25, 3.29, 29.6], [-7.66, 5.02, 29.59], [-5.88, 5.05, 29.57], [-8.31, 0.7, 28.17], [-5.24, 0.74, 28.19], [-7.66, 2.47, 28.21], [-5.79, 2.42, 28.18], [-5.83, 4.97, 26.78], [-7.67, 5.01, 26.71], [-5.24, 3.31, 26.74], [-8.35, 3.31, 26.73], [-6.0, 2.29, 25.55], [-7.66, 2.32, 25.51], [-5.17, 0.85, 25.53], [-8.29, 0.77, 25.25]], "relaxed_positions_A": [[-9.11, 2.21, 7.68], [-10.93, 1.21, 7.13], [-10.93, 0.01, 9.01], [-9.11, 3.87, 9.07], [-9.11, 2.57, 10.9], [-10.94, 1.28, 10.88], [-10.94, 0.0, 12.7], [-9.11, 3.87, 12.7], [-9.11, 2.58, 14.52], [-10.94, 1.29, 14.52], [-10.94, 0.0, 16.34], [-9.11, 3.87, 16.34], [-9.11, 2.58, 18.16], [-10.94, 1.29, 18.16], [-10.93, 5.09, 19.91], [-9.1, 3.88, 19.93], [-9.06, 2.53, 21.66], [-10.9, 1.17, 21.76], [-10.81, 4.6, 23.07], [-8.98, 3.66, 23.52], [-5.47, 2.21, 7.68], [-7.29, 1.21, 7.13], [-7.29, 0.01, 9.01], [-5.47, 3.87, 9.07], [-5.47, 2.57, 10.9], [-7.29, 1.28, 10.88], [-7.29, 0.0, 12.7], [-5.47, 3.87, 12.7], [-5.47, 2.58, 14.52], [-7.29, 1.29, 14.52], [-7.29, 0.0, 16.34], [-5.47, 3.87, 16.34], [-5.47, 2.58, 18.16], [-7.29, 1.29, 18.16], [-7.25, 0.04, 20.02], [-5.47, 3.91, 19.97], [-5.49, 2.79, 21.9], [-7.29, 1.36, 21.82], [-7.59, 0.16, 23.8], [-5.58, 4.33, 23.54], [-1.82, 2.21, 7.68], [-3.64, 1.21, 7.13], [-3.64, 0.01, 9.01], [-1.82, 3.87, 9.07], [-1.82, 2.57, 10.9], [-3.64, 1.28, 10.88], [-3.65, 0.0, 12.7], [-1.82, 3.87, 12.7], [-1.82, 2.58, 14.52], [-3.65, 1.29, 14.52], [-3.65, 0.0, 16.34], [-1.82, 3.87, 16.34], [-1.82, 2.58, 18.16], [-3.65, 1.29, 18.16], [-3.67, 0.06, 20.04], [-1.82, 3.89, 19.99], [-1.9, 2.66, 21.84], [-3.68, 1.43, 21.81], [-3.66, 0.24, 23.76], [-2.07, 3.92, 23.6], [-12.76, 2.21, 7.68], [-14.58, 1.21, 7.13], [-14.58, 0.01, 9.01], [-12.76, 3.87, 9.07], [-12.76, 2.57, 10.9], [-14.58, 1.28, 10.88], [-14.58, 0.0, 12.7], [-12.76, 3.87, 12.7], [-12.76, 2.58, 14.52], [-14.58, 1.29, 14.52], [-14.58, 0.0, 16.34], [-12.76, 3.87, 16.34], [-12.76, 2.58, 18.16], [-14.58, 1.29, 18.16], [-0.02, 5.14, 20.01], [-12.76, 3.83, 19.96], [-12.79, 2.39, 21.63], [-0.01, 1.21, 21.92], [-13.68, 0.31, 23.78], [-12.68, 3.6, 23.45], [-13.25, 3.34, 40.91], [-9.98, 3.46, 40.73], [-12.45, 4.75, 40.67], [-10.8, 4.94, 40.85], [-13.19, 0.73, 39.61], [-10.11, 0.74, 39.57], [-12.58, 2.41, 39.64], [-10.68, 2.4, 39.54], [-10.66, 5.0, 38.13], [-12.54, 5.03, 38.07], [-10.1, 3.31, 38.12], [-13.18, 3.29, 38.09], [-10.74, 2.47, 36.73], [-12.53, 2.44, 36.71], [-10.12, 0.72, 36.71], [-13.1, 0.77, 36.69], [-13.1, 3.35, 35.31], [-10.12, 3.29, 35.29], [-12.53, 5.02, 35.29], [-10.74, 5.04, 35.27], [-13.17, 0.7, 33.89], [-10.1, 0.73, 33.87], [-12.55, 2.46, 33.88], [-10.67, 2.41, 33.85], [-10.67, 4.99, 32.47], [-12.55, 5.04, 32.46], [-10.1, 3.31, 32.46], [-13.17, 3.28, 32.44], [-10.74, 2.47, 31.06], [-12.53, 2.44, 31.04], [-10.12, 0.72, 31.04], [-13.1, 0.77, 31.02], [-13.1, 3.34, 29.64], [-10.11, 3.28, 29.64], [-12.53, 5.02, 29.62], [-10.74, 5.03, 29.6], [-13.17, 0.7, 28.2], [-10.1, 0.71, 28.22], [-12.53, 2.45, 28.22], [-10.67, 2.4, 28.24], [-10.68, 4.94, 26.78], [-12.57, 4.99, 26.72], [-10.13, 3.26, 26.79], [-13.16, 3.3, 26.74], [-10.8, 2.23, 25.58], [-12.49, 2.31, 25.47], [-9.95, 0.82, 25.61], [-13.28, 0.79, 25.27], [-3.52, 3.34, 40.91], [-0.25, 3.46, 40.73], [-2.73, 4.75, 40.67], [-1.08, 4.94, 40.85], [-3.47, 0.73, 39.61], [-0.39, 0.74, 39.57], [-2.85, 2.41, 39.64], [-0.96, 2.4, 39.54], [-0.94, 5.0, 38.13], [-2.82, 5.03, 38.07], [-0.38, 3.31, 38.12], [-3.45, 3.29, 38.09], [-1.02, 2.47, 36.73], [-2.8, 2.44, 36.71], [-0.4, 0.72, 36.71], [-3.38, 0.77, 36.69], [-3.38, 3.35, 35.31], [-0.4, 3.29, 35.29], [-2.8, 5.02, 35.29], [-1.02, 5.04, 35.27], [-3.45, 0.7, 33.89], [-0.37, 0.73, 33.87], [-2.83, 2.46, 33.88], [-0.95, 2.41, 33.85], [-0.95, 4.99, 32.47], [-2.83, 5.04, 32.46], [-0.37, 3.31, 32.46], [-3.45, 3.28, 32.44], [-1.02, 2.47, 31.06], [-2.8, 2.44, 31.04], [-0.4, 0.72, 31.04], [-3.38, 0.77, 31.02], [-3.38, 3.35, 29.64], [-0.4, 3.29, 29.65], [-2.81, 5.02, 29.61], [-1.02, 5.04, 29.63], [-3.45, 0.72, 28.21], [-0.39, 0.73, 28.25], [-2.83, 2.47, 28.2], [-0.93, 2.41, 28.27], [-0.96, 4.94, 26.84], [-2.87, 5.06, 26.69], [-0.38, 3.28, 26.83], [-3.46, 3.36, 26.69], [-1.01, 2.27, 25.64], [-2.69, 2.43, 25.39], [-0.34, 0.84, 25.71], [-3.5, 0.92, 25.28], [-8.38, 3.34, 40.91], [-5.12, 3.46, 40.73], [-7.59, 4.75, 40.67], [-5.94, 4.94, 40.85], [-8.33, 0.73, 39.61], [-5.25, 0.74, 39.57], [-7.72, 2.41, 39.64], [-5.82, 2.4, 39.54], [-5.8, 5.0, 38.13], [-7.68, 5.03, 38.07], [-5.24, 3.31, 38.12], [-8.32, 3.29, 38.09], [-5.88, 2.47, 36.73], [-7.67, 2.44, 36.71], [-5.26, 0.72, 36.71], [-8.24, 0.77, 36.69], [-8.24, 3.35, 35.31], [-5.26, 3.29, 35.29], [-7.67, 5.02, 35.29], [-5.88, 5.04, 35.27], [-8.31, 0.7, 33.89], [-5.24, 0.73, 33.87], [-7.69, 2.46, 33.88], [-5.81, 2.41, 33.85], [-5.81, 4.99, 32.47], [-7.69, 5.04, 32.46], [-5.24, 3.31, 32.46], [-8.31, 3.28, 32.44], [-5.88, 2.47, 31.06], [-7.67, 2.44, 31.04], [-5.26, 0.72, 31.04], [-8.24, 0.77, 31.02], [-8.24, 3.34, 29.64], [-5.25, 3.29, 29.63], [-7.66, 5.02, 29.62], [-5.88, 5.05, 29.61], [-8.31, 0.7, 28.2], [-5.24, 0.73, 28.21], [-7.66, 2.45, 28.23], [-5.79, 2.42, 28.22], [-5.83, 4.96, 26.81], [-7.66, 5.0, 26.73], [-5.24, 3.3, 26.76], [-8.35, 3.29, 26.76], [-5.99, 2.28, 25.58], [-7.65, 2.29, 25.54], [-5.17, 0.83, 25.54], [-8.29, 0.75, 25.27]], "largest_force_eV_per_A": 0.076}, "notes_on_the_results": {"warnings": ["In the slab of BeSiN₂, the elements' potentials have shifted from the bulk's by amounts that differ by 0.26 eV, and their mean places its edges."]}, "run_times": ["structure search with the learned potential PET-MAD and D3 (224 atoms): 796 s on 16 vCPUs (AMD EPYC).", "r²SCAN+rVV10 potentials and edges of a bulk crystal in our DFT code, 2 runs (2 to 16 atoms): 5 to 6 s each on 16 vCPUs (AMD EPYC, Intel Xeon).", "HSE06 band edges of a bulk crystal in our DFT code, 2 runs (2 to 16 atoms): 7 to 9 s each on 16 vCPUs (AMD EPYC).", "r²SCAN+rVV10 relaxation of a slab in our DFT code, 5 runs (80 to 224 atoms): 99 to 794 s each on 16 vCPUs (AMD EPYC).", "r²SCAN+rVV10 single point of a slab in our DFT code, 5 runs (80 to 224 atoms): 34 to 201 s each on 16 vCPUs (AMD EPYC)."]}